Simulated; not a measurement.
{"what": "One Ar atom of 75 eV hits a free monolayer of h-BN, along the normal, as an ion from a plasma would", "aimed_at": "a point 0.1 Å from the highest B atom", "series": "Other records change one of the energy, the projectile, the angle, the aim and the surface.", "method": "Born–Oppenheimer dynamics on r²SCAN forces from plane-wave PAW DFT in VASP, at a cutoff of 400 eV, with the PAW files B_GW, N_GW_new and Ar_GW, the Γ point, Gaussian smearing of 0.08 eV and no dipole correction. Our script moved the atoms by velocity Verlet, with a varying time step. The slab was relaxed in r²SCAN, to forces of 0.01 eV/Å, and starts at rest, with no thermal or zero-point motion. The Ar arrives as a neutral atom with 75 eV far from the surface, and stands for an ion that has been neutralised on its way in. Atoms over 8.1 Å to the side of the first contact have a weak friction, which takes up what would have spread sideways, unless the projectile has touched them or they're off their sites. Spin-polarised states are tried as atoms come loose. They're also tried every 70 steps while a bond is broken. If a trial's state is lower, and the atom or group that gains the moment is loose, that gets the difference back as motion, having been pulled back by too high a state. Otherwise the difference is lost. Whatever comes clear of the slab is taken out of the cell, and its energy is corrected for the rest of its way by calculating it and the slab apart. The run ends 60 fs after the last atom had 1 eV or was on its way out, or at a limit of time or steps. It goes on for up to 510 fs after the hardest collision while a halogen, or a projectile heavier than He, is driven in and most of the energy is potential, since it may then rebound. If a bond has changed, or the slab has gained or lost an atom, it's then relaxed with its back held, which is a sudden quench.", "surface": "The sheet has the bulk crystal's lattice, and hangs free. The cell is B₇₅N₇₅, over 406 Å², and 0.0 Å thick.", "known_errors": "This is one trajectory, and no yield or mean. The first collision changes smoothly with the aim and the energy, but what leaves and what damage stays can change wholly with a shift of a few tenths of an Å, as a real surface's vibrations would bring. The surface is undamaged, where one under a plasma is soon disordered. The electrons stay in their ground state, so an ion's neutralisation energy and any heating of the electrons are left out. Along the part of its path that lies no more than 1 Å outside the slab, Lindhard and Scharff's formula puts the projectile's loss to them at 1.0 eV (1% of its energy), which is only a rough guide for so slow an atom, and ignores the slab's gap, which should lessen it. The usual cells' sizes and frictions were tested with the learned potential NEP89 and a ZBL repulsion, on 780 impacts of Ar at 25 to 75 eV on 13 surfaces, against cells of about 800 to 1,500 atoms, which for the amorphous ones were wider but no deeper. The projectile's fate was the same in 97%, and the energy that it kept differed by a mean 0.4% of the impact's. Where either cell lost an atom off its top, both lost as many in about 70%. The counts of broken bonds differed by 28% of their mean. The sheet has no substrate, which would stiffen it, and could catch or send back what passes through. This sort of impact hasn't been checked against measurements.", "depths": "Depths count down from the host's top, which is the highest atom of its own elements in the slab at rest, outside any loose molecule, and are negative above that. Bonds are judged by distance.", "first_atoms_near_the_line_of_flight_in_r²SCAN": [{"atom": "B", "depth_Å": 0.0, "off_the_line_by_Å": 0.1, "bonded_to": "3 N", "its_shortest_bond_Å": 1.44, "Bader_charge_e": 2.22}, {"atom": "N", "depth_Å": 0.0, "off_the_line_by_Å": 1.38, "bonded_to": "3 B", "its_shortest_bond_Å": 1.44, "Bader_charge_e": -2.21}, {"atom": "N", "depth_Å": 0.0, "off_the_line_by_Å": 1.41, "bonded_to": "3 B", "its_shortest_bond_Å": 1.44, "Bader_charge_e": -2.22}, {"atom": "N", "depth_Å": 0.0, "off_the_line_by_Å": 1.54, "bonded_to": "3 B", "its_shortest_bond_Å": 1.44, "Bader_charge_e": -2.22}], "the_hardest_collision": {"about": "The step with the greatest force on the projectile, before anything had left. Its potential energy counts from the slab at rest and the projectile far away, and is a single point in each method on r²SCAN's structures.", "fs": 14.8, "depth_Å": -0.92, "nearest_atom": "B", "distance_Å": 1.14, "r²SCAN_force_eV_per_Å": 97.0, "the_projectile's_kinetic_energy_eV": 32.21, "potential_energy_eV": {"r²SCAN": 30.11, "r²SCAN+rVV10": 29.97, "PBEsol": 28.73, "RPBE": 30.38}, "the_methods'_spread": "1.65 eV, which is 2% of the impact's energy"}, "afterwards": {"about": "The slab was relaxed in r²SCAN to forces of 0.06 eV/Å, which can leave a few tenths of an eV of strain. The lasting energy is that of this slab, and of each atom or group that was taken out, relaxed and at rest, over the untouched slab's and the free projectile's. The other methods' are single points on r²SCAN's structures. One k-point couples the damage to its periodic images, so each method's value includes +0.00 eV, by which a shifted 2×2 mesh changes r²SCAN's on the same structures. Places are given less the layer's own drift and ripples.", "lasting_energy_eV (negative is downhill)": {"r²SCAN": 16.28, "r²SCAN+rVV10": 16.35, "PBEsol": 16.97, "RPBE": 15.6}, "methods_on_its_sign": "they agree", "starting_places_with_no_like_atom_within_1_Å": "1 B", "net_moment_before_and_after_μB": [0.0, 1.0]}, "starting_structure": {"about": "36 atoms at and beneath the first contact, relaxed in r²SCAN. All places are in Cartesian Å, with x and y from the aim, and z from the host's top. The line of flight crosses x = y = 0 at z = 0.00.", "cell": [[18.754, -10.828, 0.0], [0.0, 21.655, 0.0], [0.0, 0.0, 14.0]], "r²SCAN_gap_on_these_k-points_eV": 5.44, "atoms": ["B -0.09 -0.03 0.00", "N 1.16 -0.76 0.00", "N -0.09 1.41 0.00", "N -1.34 -0.76 0.00", "B 2.41 -0.03 0.00", "B 1.16 2.13 0.00", "B 1.16 -2.20 0.00", "B -1.34 2.13 0.00", "B -1.34 -2.20 0.00", "B -2.59 -0.03 0.00", "N 2.41 1.41 0.00", "N -0.09 -2.92 0.00", "N -2.59 1.41 0.00", "N 3.66 -0.76 0.00", "N 1.16 3.58 0.00", "N 2.41 -2.92 0.00", "N -1.34 3.58 0.00", "N -2.59 -2.92 0.00", "N -3.84 -0.76 0.00", "B 3.66 2.13 0.00", "B 3.66 -2.20 0.00", "B -0.09 4.30 0.00", "B -0.09 -4.36 0.00", "B -3.84 2.13 0.00", "B -3.84 -2.20 0.00", "B 4.91 -0.03 0.00", "B 2.41 4.30 0.00", "B 2.41 -4.36 0.00", "B -2.59 4.30 0.00", "B -2.59 -4.36 0.00", "B -5.10 -0.03 0.00", "N 4.91 1.41 0.00", "N 3.66 3.58 0.00", "N 1.16 -5.09 0.00", "N -3.84 3.58 0.00", "N -1.34 -5.09 0.00"]}, "run_times": ["r²SCAN relaxation in VASP (150 atoms): 1,069 s on 32 vCPUs (AMD EPYC).", "single points of a free atom or molecule in VASP, in several spin states (r²SCAN), 2 runs (1 atoms): 32 to 53 s each on 16 vCPUs (AMD EPYC).", "a leg of a r²SCAN trajectory in VASP, 4 runs (151 atoms): 4,294 to 7,402 s each on 32 vCPUs (AMD EPYC, Intel Xeon).", "r²SCAN relaxation in VASP, after an impact (149 atoms): 5,737 s on 32 vCPUs (AMD EPYC).", "single points in VASP (r²SCAN, r²SCAN+rVV10, PBEsol, RPBE), 3 runs (149 to 151 atoms): 364 to 835 s each on 32 vCPUs (AMD EPYC, Intel Xeon).", "single points of a free atom or molecule in VASP, in several spin states (r²SCAN, r²SCAN+rVV10, PBEsol, RPBE), 2 runs (1 atoms): 54 to 72 s each on 16 vCPUs (AMD EPYC, Intel Xeon).", "single point in VASP (r²SCAN), 2 runs (149 to 150 atoms): 691 to 980 s each on 32 vCPUs (AMD EPYC, Intel Xeon).", "r²SCAN single point in VASP, with Bader's charges by critic2 (150 atoms): 297 s on 32 vCPUs (Intel Xeon)."]}